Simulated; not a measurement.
{"series": "Clusters of 3 atoms on monolayer MoS₂", "what_changes": "the metal", "about": "These values are gathered from the members' own records, and the series may have further members that aren't given here. A pair of members is compared in the methods that have both. The methods disagree on it if two put it in opposite orders, each by more than any stated margin, and it's otherwise too close to tell if one is within that margin. Signs are counted likewise. A percentage is null where the mean size is within the margin. Agreement between methods doesn't show that they're right.", "quantities": [{"quantity": "heaped less flat, for the whole cluster (positive if flat is lower), in eV", "methods_and_checks": ["Slab DFT in our DFT code, on the lowest flat and heaped clusters that a search with learned potentials and DFT found. Each semilocal method relaxed those, and any hybrid's or VASP's values are single points. A positive binding is a gain. One that breaks or much stretches a bond of the slab counts as reacted, and is used only where no other was found, or where most clusters react. A cluster is heaped if an atom sits on top of others, or stands over 1.2 Å above one and clearly further from the slab, so an upright one counts. Any other is called flat, and can be tilted, puckered or even three-dimensional. Either may be a saddle. This method missed our own marks against measurements. In r²SCAN+rVV10, dimers' binding on metals had a median error of 47% (0.09 eV; always guessing the measured median gives 34%), too strong in 6 of 14, with the right sign in 10 of 11 changes over 0.1 eV. Lone atoms' binding, nearly all on metals, had a median error of 26% (0.53 eV; always guessing the measured median gives 15%), too strong in 21 of 26, with the right sign in 48 of 62 changes over 0.1 eV. Whether the flat cluster of six is the lower gave the observed wetting in 50 of 59 pairs, and wrongly said 'wets' in 9 and 'does not wet' in 0, while guessing that metals alone are wetted gets 50. No nitride, silica or passivated face was among these. The search can miss a form's lowest cluster, and the slab, its mesh or a sheet's cell can be too small. A search of twice the effort from another seed, on 25 random pairs whose surface mostly stays intact, ended over 0.1 eV lower for 8 of 129 structures and as much higher for 1 (by at most 1.2 eV, or 11% of that one's binding against free atoms). It found 6 forms that the first hadn't, and missed 3. With a denser mesh (and a metal one layer thicker) or a wider sheet, the binding per atom of 12 clusters of four against free atoms moved by at most 0.09 eV (2%). Heaped less flat moved by at most 0.11 eV (10% of its mean size), but for one case whose new search missed the lowest heap, by 2.0 eV."], "members": [{"member": "Ag", "note": "Its own record lists doubts.", "r²SCAN+rVV10": -0.25, "PBEsol": -0.34, "rev-vdW-DF2": -0.28}, {"member": "Al", "note": "Its own record lists doubts.", "r²SCAN+rVV10": 0.28}, {"member": "Bi", "note": "Its own record lists doubts.", "r²SCAN+rVV10": 1.17, "PBEsol": 1.12, "rev-vdW-DF2": 1.11}, {"member": "Cu", "r²SCAN+rVV10": -0.19, "PBEsol": -0.29, "rev-vdW-DF2": -0.19}, {"member": "Fe", "note": "A reacted structure lies 2.7 eV lower in r²SCAN+rVV10. Its own record lists doubts.", "r²SCAN+rVV10": 0.3, "rev-vdW-DF2": -0.07}, {"member": "In", "note": "Its own record lists doubts.", "r²SCAN+rVV10": 0.51, "PBEsol": 0.46, "rev-vdW-DF2": 0.53}, {"member": "Ir", "note": "A reacted structure lies 1.1 eV lower in r²SCAN+rVV10. Its own record lists doubts.", "r²SCAN+rVV10": -0.25, "PBEsol": 0.11, "rev-vdW-DF2": -0.22}, {"member": "Mn", "note": "A reacted structure lies 2.3 eV lower in r²SCAN+rVV10. In PBEsol and rev-vdW-DF2 its lone adatom is another, from a wider search. Its own record lists doubts.", "r²SCAN+rVV10": 0.05, "PBEsol": 0.6, "rev-vdW-DF2": 0.2}, {"member": "Mo", "note": "Its flat form's atoms differ in height by 1.0 Å, so that form isn't a level layer. Its own record lists doubts.", "r²SCAN+rVV10": 0.32, "PBEsol": 0.29, "rev-vdW-DF2": 0.14}, {"member": "Nb", "note": "A reacted structure lies 2.4 eV lower in r²SCAN+rVV10. Its own record lists doubts.", "r²SCAN+rVV10": 2.0, "PBEsol": 2.04, "rev-vdW-DF2": 1.67}, {"member": "Ni", "note": "Its own record lists doubts.", "r²SCAN+rVV10": 1.13, "PBEsol": 1.67, "rev-vdW-DF2": 1.27}, {"member": "Pd", "note": "Its own record lists doubts.", "r²SCAN+rVV10": 1.46, "PBEsol": 1.68, "rev-vdW-DF2": 1.3}, {"member": "Pt", "note": "Its own record lists doubts.", "r²SCAN+rVV10": -0.45, "PBEsol": 0.11, "rev-vdW-DF2": -0.5}, {"member": "Re", "note": "A reacted structure lies 1.5 eV lower in r²SCAN+rVV10. Its own record lists doubts.", "r²SCAN+rVV10": -0.93, "PBEsol": -0.98, "rev-vdW-DF2": -0.94}, {"member": "Rh", "note": "A reacted structure lies 0.7 eV lower in r²SCAN+rVV10. Its own record lists doubts.", "r²SCAN+rVV10": 0.74, "PBEsol": 1.09, "rev-vdW-DF2": 0.71}, {"member": "Ru", "note": "Its own record lists doubts.", "r²SCAN+rVV10": 0.41, "PBEsol": 1.05, "rev-vdW-DF2": 0.68}, {"member": "Sb", "r²SCAN+rVV10": 1.2, "PBEsol": 1.08, "rev-vdW-DF2": 1.09}, {"member": "Sn", "note": "Its own record lists doubts.", "r²SCAN+rVV10": 0.47, "PBEsol": 0.3, "rev-vdW-DF2": 0.33}, {"member": "Ta", "note": "A reacted structure lies 3.9 eV lower in r²SCAN+rVV10. Its own record lists doubts.", "r²SCAN+rVV10": 1.71, "rev-vdW-DF2": 1.43}, {"member": "W", "note": "A reacted structure lies 3.1 eV lower in r²SCAN+rVV10. Its own record lists doubts.", "r²SCAN+rVV10": 0.14, "PBEsol": -0.02, "rev-vdW-DF2": -0.37}, {"member": "Zn", "note": "Its heaped form is an upright chain, and not a compact mound.", "r²SCAN+rVV10": 0.69, "PBEsol": 0.64, "rev-vdW-DF2": 0.33}]}, {"quantity": "binding per atom, against lone adatoms, in eV", "methods_and_checks": ["Slab DFT in our DFT code, on the lowest flat and heaped clusters that a search with learned potentials and DFT found. Each semilocal method relaxed those, and any hybrid's or VASP's values are single points. A positive binding is a gain. One that breaks or much stretches a bond of the slab counts as reacted, and is used only where no other was found, or where most clusters react. A cluster is heaped if an atom sits on top of others, or stands over 1.2 Å above one and clearly further from the slab, so an upright one counts. Any other is called flat, and can be tilted, puckered or even three-dimensional. Either may be a saddle. This method missed our own marks against measurements. In r²SCAN+rVV10, dimers' binding on metals had a median error of 47% (0.09 eV; always guessing the measured median gives 34%), too strong in 6 of 14, with the right sign in 10 of 11 changes over 0.1 eV. Lone atoms' binding, nearly all on metals, had a median error of 26% (0.53 eV; always guessing the measured median gives 15%), too strong in 21 of 26, with the right sign in 48 of 62 changes over 0.1 eV. Whether the flat cluster of six is the lower gave the observed wetting in 50 of 59 pairs, and wrongly said 'wets' in 9 and 'does not wet' in 0, while guessing that metals alone are wetted gets 50. No nitride, silica or passivated face was among these. The search can miss a form's lowest cluster, and the slab, its mesh or a sheet's cell can be too small. A search of twice the effort from another seed, on 25 random pairs whose surface mostly stays intact, ended over 0.1 eV lower for 8 of 129 structures and as much higher for 1 (by at most 1.2 eV, or 11% of that one's binding against free atoms). It found 6 forms that the first hadn't, and missed 3. With a denser mesh (and a metal one layer thicker) or a wider sheet, the binding per atom of 12 clusters of four against free atoms moved by at most 0.09 eV (2%). Heaped less flat moved by at most 0.11 eV (10% of its mean size), but for one case whose new search missed the lowest heap, by 2.0 eV."], "members": [{"member": "Ag", "note": "Its own record lists doubts.", "r²SCAN+rVV10": 0.72, "PBEsol": 0.74, "rev-vdW-DF2": 0.69}, {"member": "Al", "note": "Its own record lists doubts.", "r²SCAN+rVV10": 0.41, "PBEsol": 0.4, "rev-vdW-DF2": 0.31}, {"member": "Au", "r²SCAN+rVV10": 1.06, "PBEsol": 1.11, "rev-vdW-DF2": 0.99}, {"member": "Bi", "note": "Its own record lists doubts.", "r²SCAN+rVV10": 1.37, "PBEsol": 1.69, "rev-vdW-DF2": 1.6}, {"member": "Cu", "r²SCAN+rVV10": 0.47, "PBEsol": 0.47, "rev-vdW-DF2": 0.55}, {"member": "Fe", "note": "A reacted structure lies 2.7 eV lower in r²SCAN+rVV10. Its own record lists doubts.", "r²SCAN+rVV10": 0.46, "PBEsol": 0.45, "rev-vdW-DF2": 0.48}, {"member": "In", "note": "Its own record lists doubts.", "r²SCAN+rVV10": 0.24, "PBEsol": 0.32, "rev-vdW-DF2": 0.25}, {"member": "Ir", "note": "A reacted structure lies 1.1 eV lower in r²SCAN+rVV10. Its own record lists doubts.", "r²SCAN+rVV10": 1.0, "PBEsol": 0.98, "rev-vdW-DF2": 0.99}, {"member": "Mn", "note": "A reacted structure lies 2.3 eV lower in r²SCAN+rVV10. In PBEsol and rev-vdW-DF2 its lone adatom is another, from a wider search. Its own record lists doubts.", "r²SCAN+rVV10": 0.6, "PBEsol": 0.76, "rev-vdW-DF2": 0.67}, {"member": "Mo", "note": "Its flat form's atoms differ in height by 1.0 Å, so that form isn't a level layer. Its own record lists doubts.", "r²SCAN+rVV10": 1.41}, {"member": "Nb", "note": "A reacted structure lies 2.4 eV lower in r²SCAN+rVV10. Its own record lists doubts.", "r²SCAN+rVV10": 1.51}, {"member": "Ni", "note": "Its own record lists doubts.", "r²SCAN+rVV10": 0.09, "PBEsol": 0.1, "rev-vdW-DF2": 0.09}, {"member": "Pd", "note": "Its own record lists doubts.", "r²SCAN+rVV10": 0.18, "PBEsol": 0.16, "rev-vdW-DF2": 0.16}, {"member": "Pt", "note": "Its own record lists doubts.", "r²SCAN+rVV10": 0.55, "PBEsol": 0.38, "rev-vdW-DF2": 0.54}, {"member": "Re", "note": "A reacted structure lies 1.5 eV lower in r²SCAN+rVV10. Its own record lists doubts.", "r²SCAN+rVV10": 2.15, "PBEsol": 2.29, "rev-vdW-DF2": 2.33}, {"member": "Rh", "note": "A reacted structure lies 0.7 eV lower in r²SCAN+rVV10. Its own record lists doubts.", "r²SCAN+rVV10": 0.54, "PBEsol": 0.6, "rev-vdW-DF2": 0.55}, {"member": "Ru", "note": "Its own record lists doubts.", "r²SCAN+rVV10": 0.83, "PBEsol": 1.12, "rev-vdW-DF2": 1.03}, {"member": "Sb", "r²SCAN+rVV10": 1.67, "PBEsol": 1.72, "rev-vdW-DF2": 1.63}, {"member": "Sn", "note": "Its own record lists doubts.", "r²SCAN+rVV10": 1.12, "PBEsol": 1.27, "rev-vdW-DF2": 1.13}, {"member": "Ta", "note": "A reacted structure lies 3.9 eV lower in r²SCAN+rVV10. Its own record lists doubts.", "r²SCAN+rVV10": 2.04, "PBEsol": 2.16, "rev-vdW-DF2": 2.04}, {"member": "Ti", "note": "A reacted structure lies 2.7 eV lower in r²SCAN+rVV10. In PBEsol and rev-vdW-DF2 its lone adatom is another, from a wider search. Its own record lists doubts.", "r²SCAN+rVV10": 1.11, "PBEsol": 1.39, "rev-vdW-DF2": 1.26}, {"member": "W", "note": "A reacted structure lies 3.1 eV lower in r²SCAN+rVV10. Its own record lists doubts.", "r²SCAN+rVV10": 2.02}, {"member": "Zn", "note": "Its heaped form is an upright chain, and not a compact mound.", "r²SCAN+rVV10": 0.28, "PBEsol": 0.3, "rev-vdW-DF2": 0.14}]}, {"quantity": "energy per atom over the bulk metal, in eV", "methods_and_checks": ["Slab DFT in our DFT code, on the lowest flat and heaped clusters that a search with learned potentials and DFT found. Each semilocal method relaxed those, and any hybrid's or VASP's values are single points. A positive binding is a gain. One that breaks or much stretches a bond of the slab counts as reacted, and is used only where no other was found, or where most clusters react. A cluster is heaped if an atom sits on top of others, or stands over 1.2 Å above one and clearly further from the slab, so an upright one counts. Any other is called flat, and can be tilted, puckered or even three-dimensional. Either may be a saddle. This method missed our own marks against measurements. In r²SCAN+rVV10, dimers' binding on metals had a median error of 47% (0.09 eV; always guessing the measured median gives 34%), too strong in 6 of 14, with the right sign in 10 of 11 changes over 0.1 eV. Lone atoms' binding, nearly all on metals, had a median error of 26% (0.53 eV; always guessing the measured median gives 15%), too strong in 21 of 26, with the right sign in 48 of 62 changes over 0.1 eV. Whether the flat cluster of six is the lower gave the observed wetting in 50 of 59 pairs, and wrongly said 'wets' in 9 and 'does not wet' in 0, while guessing that metals alone are wetted gets 50. No nitride, silica or passivated face was among these. The search can miss a form's lowest cluster, and the slab, its mesh or a sheet's cell can be too small. A search of twice the effort from another seed, on 25 random pairs whose surface mostly stays intact, ended over 0.1 eV lower for 8 of 129 structures and as much higher for 1 (by at most 1.2 eV, or 11% of that one's binding against free atoms). It found 6 forms that the first hadn't, and missed 3. With a denser mesh (and a metal one layer thicker) or a wider sheet, the binding per atom of 12 clusters of four against free atoms moved by at most 0.09 eV (2%). Heaped less flat moved by at most 0.11 eV (10% of its mean size), but for one case whose new search missed the lowest heap, by 2.0 eV."], "members": [{"member": "Ag", "note": "Its own record lists doubts.", "r²SCAN+rVV10": 1.59, "PBEsol": 1.53, "rev-vdW-DF2": 1.37}, {"member": "Al", "note": "Its own record lists doubts.", "r²SCAN+rVV10": 1.8, "rev-vdW-DF2": 1.52}, {"member": "Au", "r²SCAN+rVV10": 1.72, "PBEsol": 1.63, "rev-vdW-DF2": 1.48}, {"member": "Cu", "r²SCAN+rVV10": 1.88, "PBEsol": 1.81, "rev-vdW-DF2": 1.64}, {"member": "Fe", "note": "A reacted structure lies 2.7 eV lower in r²SCAN+rVV10. Its own record lists doubts.", "r²SCAN+rVV10": 2.36, "PBEsol": 2.33, "rev-vdW-DF2": 2.27}, {"member": "Ir", "note": "A reacted structure lies 1.1 eV lower in r²SCAN+rVV10. Its own record lists doubts.", "r²SCAN+rVV10": 3.39, "PBEsol": 3.31, "rev-vdW-DF2": 3.27}, {"member": "Mo", "note": "Its flat form's atoms differ in height by 1.0 Å, so that form isn't a level layer. Its own record lists doubts.", "r²SCAN+rVV10": 3.42, "PBEsol": 3.39, "rev-vdW-DF2": 3.28}, {"member": "Nb", "note": "A reacted structure lies 2.4 eV lower in r²SCAN+rVV10. Its own record lists doubts.", "r²SCAN+rVV10": 2.62, "PBEsol": 2.61, "rev-vdW-DF2": 2.61}, {"member": "Ni", "note": "Its own record lists doubts.", "r²SCAN+rVV10": 1.49, "PBEsol": 1.32, "rev-vdW-DF2": 1.37}, {"member": "Pd", "note": "Its own record lists doubts.", "r²SCAN+rVV10": 1.62, "PBEsol": 1.5, "rev-vdW-DF2": 1.52}, {"member": "Pt", "note": "Its own record lists doubts.", "r²SCAN+rVV10": 2.45, "PBEsol": 2.42, "rev-vdW-DF2": 2.29}, {"member": "Re", "note": "A reacted structure lies 1.5 eV lower in r²SCAN+rVV10. Its own record lists doubts.", "r²SCAN+rVV10": 4.12, "PBEsol": 4.01, "rev-vdW-DF2": 3.89}, {"member": "Rh", "note": "A reacted structure lies 0.7 eV lower in r²SCAN+rVV10. Its own record lists doubts.", "PBEsol": 2.23, "rev-vdW-DF2": 2.29}, {"member": "Ru", "note": "Its own record lists doubts.", "r²SCAN+rVV10": 3.0, "PBEsol": 2.89, "rev-vdW-DF2": 2.94}, {"member": "Ta", "note": "A reacted structure lies 3.9 eV lower in r²SCAN+rVV10. Its own record lists doubts.", "r²SCAN+rVV10": 3.19, "PBEsol": 3.11, "rev-vdW-DF2": 3.09}, {"member": "Ti", "note": "A reacted structure lies 2.7 eV lower in r²SCAN+rVV10. In PBEsol and rev-vdW-DF2 its lone adatom is another, from a wider search. Its own record lists doubts.", "r²SCAN+rVV10": 1.35, "PBEsol": 1.27, "rev-vdW-DF2": 1.29}, {"member": "W", "note": "A reacted structure lies 3.1 eV lower in r²SCAN+rVV10. Its own record lists doubts.", "r²SCAN+rVV10": 4.41, "PBEsol": 4.31, "rev-vdW-DF2": 4.18}, {"member": "Zn", "note": "Its heaped form is an upright chain, and not a compact mound.", "r²SCAN+rVV10": 1.21, "PBEsol": 1.12, "rev-vdW-DF2": 0.8}]}]}